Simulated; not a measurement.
{"formula": "La2Zr3Si4", "space_group": "P2_1/c", "property": "plasma frequency and Fermi velocity", "method": {"name": "r²SCAN", "program": "The DFT code and BoltzTraP2 26.3.1", "known_error": "In our tests on 28 metals, its plasma frequencies missed the measured ones by 13% in the median and were mostly too high, most of all in the magnets Fe and FeSn, at 1.7 and 2.6 times the measured."}, "notes": ["BoltzTraP2 interpolated the bands from 1130 irreducible k-points. The sums over the Fermi surface are at 300 K, without spin–orbit coupling. The plasma frequency is Drude's, unscreened. All electrons are taken to have one mean free path λ, which isn't calculated. Correlations that make electrons heavier are left out.", "These are the figures of the magnetic order that is given, and can change much with that order."], "caution": "The crystal's structure or ground state is in some doubt; see the notes after the results.", "structure": {"cell": {"a": 7.506, "b": 7.521, "c": 7.305, "beta": 108.26}, "sites": [["La", "4e", 0.3122, 0.1677, 0.4282], ["Zr", "2a", 0, 0, 0], ["Zr", "4e", 0.2426, 0.6762, 0.2485], ["Si", "4e", 0.0034, 0.1228, 0.6288], ["Si", "4e", 0.4143, 0.5375, 0.6206]], "relaxed_in": "r²SCAN", "starting_structure": "a guess, made by putting other elements into a known structure and scaling its cell"}, "values": {"plasma_frequency_eV": 1.93, "rms_fermi_velocity_1e5_m_per_s": 2.13, "resistivity_times_mean_free_path_1e-16_ohm_m2": 30.4, "lowest_plasma_frequency_eV": 1.84, "highest_plasma_frequency_eV": 2.02, "resistivity_times_mean_free_path_along_best_axis_1e-16_ohm_m2": 29.3, "resistivity_times_mean_free_path_along_worst_axis_1e-16_ohm_m2": 32.0, "spin_polarisation_of_current_percent": 16}, "ground_state": {"method": "r²SCAN", "program": "dft", "energy_above_hull_meV_per_atom": 21, "magnetic_order": "ferromagnetic", "kind_of_order_is_decided_in_this_method": false}, "notes_on_the_results": {"notes": ["The plasma frequency is 2.02 eV along a, 1.91 along b and 1.84 normal to the ab plane, with a root mean square of 1.93.", "The resistivity times λ is 29.3 × 10⁻¹⁶ Ω m² normal to the bc plane, 29.9 along b and 32.0 along c, with a harmonic mean of 30.4.", "The mean plasma frequency is 1.47 eV for the majority spin and 1.25 eV for the minority spin, which add in squares. In these sums the two spins have 0.29 and 0.39 states per eV and atom, with root-mean-square velocities of 2.47 and 1.83 × 10⁵ m/s. With one relaxation time, the current's spin polarisation is 16%, in favour of the majority spin.", "The remaining notes are on the crystal's structure and ground state.", "The magnetic order is undecided, since the lowest states are too close to rank with confidence. DFT often gives a metal weak moments that the real one lacks, so this one's may not be real."]}, "run_times": {"this_property": ["r²SCAN single point with band energies, 8 runs (18 atoms, 240 k-points, spin-polarised): from 75 s (bands at 64 k-points) to 2.8 min (bands at 320 k-points) on 16 vCPUs (AMD EPYC), summing to 17 min.", "BoltzTraP2, band interpolation and Boltzmann transport, 4 runs (18 atoms): from 3 s (18 bands, 64 irreducible k-points) to 9 s (19 bands, 1,130 irreducible k-points) on 4 vCPUs (AMD EPYC), summing to 19 s.", "Together these used 4.6 vCPU-hours."]}}